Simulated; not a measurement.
{"formula": "Fe3Rh4Zn", "space_group": "R-3m", "property": "Bader charges", "method": {"name": "r²SCAN, with Bader's analysis of the density", "program": "our DFT code", "known_error": "In our tests on over 100 crystals, our DFT code's and VASP's mean charges of an element differed by 0.01 e in the median, and by about 0.3 e at most, in perchlorates, where our DFT code's match a calculation with all the electrons."}, "notes": ["A Bader charge is not an oxidation state: in a salt it's usually smaller, and in an alloy it also counts how the atoms share the space.", "Our own script averages the atoms' charges, and gives any maximum of the density on a bond between two like atoms of a non-metal or metalloid to those atoms.", "Electrons between the atoms, as in an electride, count as an atom's unless the density has a maximum there.", "The remaining notes are on the crystal's structure and ground state.", "r²SCAN can give a metal moments that are too large, or that the real one lacks, and can choose the wrong order."], "caution": "The crystal's structure or ground state is in some doubt; see the notes after the results.", "structure": {"cell": {"a": 4.229, "c": 20.74}, "sites": [["Fe", "3a", 0, 0, 0], ["Fe", "6c", 0, 0, 0.2481], ["Rh", "6c", 0, 0, 0.123], ["Rh", "6c", 0, 0, 0.3729], ["Zn", "3b", 0, 0, 0.5]], "relaxed_in": "r²SCAN", "starting_structure": "a guess, made by putting other elements into another crystal's structure, and relaxing or resizing it with learned potentials"}, "values": {"mean_charges_e": {"Fe": 0.71, "Rh": -0.63, "Zn": 0.39}, "mean_basin_volumes_Å3": {"Fe": 10.2, "Rh": 16.4, "Zn": 10.7}}, "ground_state": {"method": "r²SCAN", "program": "our DFT code", "energy_above_hull_meV_per_atom": 0, "magnetic_order": "ferromagnetic"}, "notes_on_the_results": {"notes": ["The remaining notes are on the crystal's structure and ground state.", "The ground state leaves out spin–orbit coupling, which is strong on Rh, and can change or remove the moments, and with them the order and any gap."]}, "run_times": {"this_property": ["Our DFT code, r²SCAN single point with Bader charges (8 atoms, 864 k-points, spin-polarised): 76 s on 4 vCPUs (AMD EPYC)."]}}